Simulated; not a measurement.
{"formula": "Li3Pd3Zn2", "space_group": "R3m", "property": "plasma frequency and Fermi velocity", "method": {"name": "r²SCAN", "program": "The DFT code and BoltzTraP2 26.3.1", "known_error": "In our tests on 28 metals, its plasma frequencies missed the measured ones by 13% in the median and were mostly too high, most of all in the magnets Fe and FeSn, at 1.7 and 2.6 times the measured."}, "notes": ["BoltzTraP2 interpolated the bands from 512 irreducible k-points. The sums over the Fermi surface are at 300 K, without spin–orbit coupling. The plasma frequency is Drude's, unscreened. All electrons are taken to have one mean free path λ, which isn't calculated. Correlations that make electrons heavier are left out."], "structure": {"cell": {"a": 4.252, "c": 20.814}, "sites": [["Li", "3a", 0, 0, 0], ["Li", "3a", 0, 0, 0.1264], ["Li", "3a", 0, 0, 0.503], ["Pd", "3a", 0, 0, 0.377], ["Pd", "3a", 0, 0, 0.6268], ["Pd", "3a", 0, 0, 0.876], ["Zn", "3a", 0, 0, 0.252], ["Zn", "3a", 0, 0, 0.7507]], "relaxed_in": "r²SCAN", "starting_structure": "a guess, made by putting other elements into another crystal's structure, and relaxing or resizing it with learned potentials"}, "values": {"plasma_frequency_eV": 5.6, "rms_fermi_velocity_1e5_m_per_s": 6.91, "resistivity_times_mean_free_path_1e-16_ohm_m2": 12.1, "lowest_plasma_frequency_eV": 5.56, "highest_plasma_frequency_eV": 5.62, "resistivity_times_mean_free_path_along_best_axis_1e-16_ohm_m2": 11.9, "resistivity_times_mean_free_path_along_worst_axis_1e-16_ohm_m2": 12.5}, "ground_state": {"method": "r²SCAN", "program": "dft", "energy_above_hull_meV_per_atom": 7, "magnetic_order": "none"}, "notes_on_the_results": {"notes": ["The plasma frequency is 5.62 eV in the ab plane and 5.56 along c, with a root mean square of 5.60. On their own k-mesh, these sums have 0.34 states per eV and atom at the Fermi level.", "The resistivity times λ is 11.9 × 10⁻¹⁶ Ω m² in the ab plane and 12.5 along c, with a harmonic mean of 12.1."]}, "run_times": {"this_property": ["r²SCAN single point with band energies (8 atoms, 500 k-points, bands at 98 k-points): 12 s on 4 vCPUs (AMD EPYC).", "r²SCAN single point with band energies, 4 runs (8 atoms, 500 k-points): from 11 s (bands at 213 k-points) to 27 s (bands at 320 k-points) on 16 vCPUs (Intel Xeon), summing to 69 s.", "BoltzTraP2, band interpolation and Boltzmann transport, 3 runs (8 atoms, 4 bands): from 8 s (213 irreducible k-points) to 9 s (512 irreducible k-points) on 4 vCPUs (Intel Xeon), summing to 26 s.", "Together these used 21 vCPU-minutes."]}}